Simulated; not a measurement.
{"film": "amorphous In–Ga–Zn oxide (In:Ga:Zn = 3:2:1)", "defect": "one added O", "series": "Added O atoms in amorphous In–Ga–Zn oxide (In:Ga:Zn = 3:2:1), from site to site", "method": "Plane-wave PAW DFT in our DFT code, at the one k-point (¼, ¼, ¼) and at the film's own fixed lattice. r²SCAN found the structures, with the middle of a smooth cutoff at 330 eV in the searches and then at 540 eV. HSE06, DD-PBE0 and HISS are single points at those structures, at 510 eV. DD-PBE0 has 1/ε∞ = 0.267 of exact exchange, by the film's calculated ε∞, and HISS is a double range-separated hybrid. An even number of electrons was relaxed without spin, and then tested for a lower magnetic state in r²SCAN, but in the hybrids only at a peroxide's saddles with a narrow gap. \"HSE06, relaxed\" is no single point, but has each structure converged again in HSE06. At each charge DFT relaxed starting structures about the site. Where a first round of those gave a form of the wanted sort, with an even number of electrons, a learned potential proposed more. The lowest form of that sort was taken, which needn't be the lowest in the cell. Where hops were searched, it then settled, step by step, into any lower minimum that it reaches with its charge kept, either over less than 0.2 eV or, if that minimum is no hop away, by a way no higher than its lowest hop. The film wasn't annealed about it. At −2 the added O is an oxide ion like the rest, and is taken to be the one that is left over when all O are matched to the perfect film's sites by the least movement. At 0 two O are bonded, as a peroxide. The first starts lay within about 3.5 Å of the chosen O, and were followed wherever they relaxed to. The charge −1, which has one hole within 4.2 Å of the added O, was searched from their forms. A single hole counts as trapped if two atoms have at least 0.45 of its spin in r²SCAN, by Hirshfeld's moments. r²SCAN tends to spread a hole, and to distort the film too little about it. It may find none where a hybrid would, and the hybrids' single points may bind one too weakly. That, or a missed form, would make the correlation energy U too low. So a hole was also relaxed in HSE06 directly, with the metals pushed back from one O near the defect, and the spin set there. It began from r²SCAN's lowest minimum, or from the form with no hole, and r²SCAN's starts may include its result. In \"HSE06, relaxed\", levels and comparisons between sites take the lower of the two forms, unless that hole went over 4.2 Å away. Where it's over 0.1 eV the lower, those comparisons leave out the other methods' values that involve this charge, as a film's means always do. They leave out those values in every method where HSE06's hole didn't stay at the defect, and r²SCAN's lies over 0.2 eV above one that spread or went elsewhere. A hop moves the defect by over 1.5 Å, or changes which anions are bonded to each other. It keeps its charge all the way, and in r²SCAN has a barrier back of at least 0.15 eV. Ways on which the charge leaves for a band weren't aimed at, and don't count. An oxide ion often moves by pushing on the next, so any O within 3 Å of it may make that move. But where the spare's own place moves no more than 1.5 Å, it's called a rearrangement, and isn't ranked among the ion's hops. A peroxide's paths were searched without spin, so a lower one on which its two holes part would be missed. A hop's barrier is r²SCAN's highest saddle over the start, with no zero-point energy or correction for images. Where it has several, those within 0.1 eV of that one were tested too, and some lower ones, as where its prefactor is large. So was every saddle at which a peroxide's bond is over 1.6 Å long, or shared with a third O, as the hybrids raise those. Its rate adds the waiting time over any of them that lengthens the wait by a quarter or more in some method. An untested one may still be the slowest. A rate is along that one way, and counts no time in any minimum but the start. A hop's end may fall further. A single hop may be undone, so these aren't the activation energies of diffusion. Climbing-image nudged elastic bands (NEBs) ran towards the likeliest neighbouring minima. A saddle was sought at each hump, and any that converged was relaxed down both sides, until saddles, or NEBs with no hump, joined the two ends, or a few rounds had run. The lowest hops found are given, with each sort of end in turn. Rates are from harmonic transition-state theory with quantum modes and no thermal expansion, times Skodje and Truhlar's tunnelling factor for a parabolic barrier. A prefactor is one saddle's rate divided by exp(−barrier/kT), so it includes the zero-point energy, which the barrier leaves out. Every method's rate has r²SCAN's prefactor, in which any other mode within 15 cm⁻¹ of zero counts as 15. The modes are the whole cell's, at the lower cutoff. Structures and charges are r²SCAN's. A way that was still unjoined after a few rounds of NEBs was dropped, unless those put it under every joined hop, in which case more were run. In, Ga and Zn count as bonded to O, F or N within 2.65, 2.35 and 2.5 Å, and to Cl within 0.35 more. Two anions are bonded within 2.1 Å, or 2.3 with Cl. A metal's count of O leaves out an added O₂. Its bond to O is broken or made if it passes that length by 0.15 Å on both sides.", "film's_making": "The film is modelled by 8 cubic, periodic and stoichiometric cells of 174 atoms, with no surface and no hydrogen of their own. A learned potential cooled each from a melt, at 10 K/ps from 1,900 to 700 K, at no pressure. r²SCAN relaxed the cells to zero pressure, though a cube keeps a shear stress of about 1 GPa, and aged them: it put a vacancy (neutral, and +2) or a proton at each O, or a hydride beside each metal atom, relaxed, undid that and relaxed again, and kept any form that was over 0.04 eV lower with no O–O or metal–metal bond. A wider search can still find lower ones. A sputtered or ALD film isn't made so, and its structure may differ.", "known_errors": "At 14 sites of seven such defects in two compositions, r²SCAN's search was repeated with about twice the starts and paths. Two, of F and Cl in an O's place, found lower starts and hadn't ended. Of the others' 14 lowest barriers, eight stayed within 0.05 eV, and six fell, by 3 to 23%, so a lower hop is often missed. Converged again in cells four times as large, in r²SCAN at the lower cutoff, 13 barriers moved by 0.06 eV (root mean square; 4% of their mean), and one of them by about 20%. Another, which moves 26 atoms, didn't converge there. At the same structures, 94 r²SCAN barriers, none of them O₂'s, differed in VASP by 0.05 eV (root mean square; 4% of their mean), and the oxide ion's by 9%. Against the RPA at the same structures, 131 barriers of F, Cl, N₂ and the oxide ion differed by 8% in r²SCAN, 4% in HSE06, 5% in DD-PBE0 and 14% in HISS (root mean squares, over their mean of 1.3 eV). But 31 of a peroxide were on average 5% under the RPA's in r²SCAN, and 28% over it in HSE06, 33% in DD-PBE0 and 55% in HISS. These defects' prefactors weren't tested, and nor was the harmonic approximation.", "lab_check": "We know of no measured barrier or rate that is surely this defect's, so these values are unchecked.", "cell": {"atoms": "In36 Ga24 Zn12 O102", "side_Å": 12.98, "film's_density_g/cm³": 6.15}, "site": "cell 5, site 73, an O that was chosen at random, apart from its cell's others", "charges": [{"charge": "−2", "start": {"it_is": "an oxide ion", "its_anions": [{"atom": "O", "its_metals_(and_how_many_O_each_has)": "Ga at 1.89 Å (4 O), Ga at 1.97 Å (6 O), In at 2.12 Å (5 O)", "Bader_charge_e": -1.31}]}, "other_charges'_lowest_forms,_with_electrons_at_the_conduction_edge": {"0": {"away_Å": 7.6, "over_this_start,_with_that_move_but_no_barrier_eV": {"r²SCAN": 1.78, "HSE06": 2.07, "DD-PBE0": 2.82, "HISS": 2.95, "HSE06, relaxed": 2.14}}, "−1": {"away_Å": 0.2, "over_this_start,_with_that_move_but_no_barrier_eV": {"r²SCAN": 0.99, "HSE06": 1.39, "DD-PBE0": 1.78, "HISS": 1.98, "HSE06, relaxed": 1.42}}}, "search": "43 relaxations at neighbouring places, 34 NEBs and 28 saddles, some of which may be the same", "hops": [{"hop": "the spare oxide ion moves on", "the_spare's_place_moves,_whichever_O_takes_it,_by_Å": 2.34, "saddles_on_the_way": 2, "film's_change": {"furthest_move": "O by 2.34 Å", "move_over_0.5_Å": "6 O, 1 In, 1 Zn and 1 Ga", "bonds_broken": "4 In–O, 3 Ga–O and 1 Zn–O", "bonds_made": "4 In–O, 3 Ga–O and 2 Zn–O"}, "saddle": {"its_unstable_mode_moves_most": "O", "moving_O's_metals": "In at 2.09 Å (5 O), In at 2.12 Å (7 O), Ga at 2.24 Å (6 O), Ga at 2.31 Å (5 O)", "atoms_within_3.5_Å_of_the_moving_O_xyz": "O 0.00 0.00 0.00; In 0.14 -1.22 -1.69; In 1.09 -0.96 1.54; Ga -1.61 0.25 1.53; Ga 1.87 1.14 -0.74; O 0.27 1.06 2.39; O -1.86 1.90 0.39; O 0.32 -2.69 -0.17; O -0.86 0.90 -2.53; O 2.66 0.45 0.86; O 1.87 0.01 -2.23; O -0.98 -1.37 2.39; O 0.88 2.71 -0.82; Ga -2.10 1.67 -1.46; In 0.00 2.86 1.23", "imaginary_wavenumber_cm⁻¹": 129}, "end": {"it_is": "an oxide ion", "its_anions": [{"atom": "O", "its_metals_(and_how_many_O_each_has)": "Ga at 1.95 Å (5 O), In at 2.06 Å (5 O), In at 2.08 Å (6 O)", "Bader_charge_e": -1.27}]}, "end_over_the_start_eV": {"r²SCAN": 0.53, "HSE06": 0.48, "DD-PBE0": 0.48, "HISS": 0.49, "HSE06, relaxed": 0.48}, "barrier_eV": {"r²SCAN": 0.73, "HSE06": 0.75, "DD-PBE0": 0.76, "HISS": 0.88, "HSE06, relaxed": 0.74}, "barrier's_range_across_methods": {"eV": 0.15, "percent_of_their_mean": 20}, "zero-point_change_eV": -0.04, "other_saddles_that_slow_it": [{"over_r²SCAN's_highest_eV": {"r²SCAN": 0.0, "HSE06": -0.01, "DD-PBE0": -0.02, "HISS": -0.06}, "imaginary_wavenumber_cm⁻¹": 144, "zero-point_change_eV": -0.05, "prefactor_THz": {"100 °C": 49.0, "250 °C": 42.0, "400 °C": 39.0}}], "rates": {"100 °C": {"prefactor_THz": 36.0, "log10_of_the_rate_per_second": {"r²SCAN": 3.5, "HSE06": 3.3, "DD-PBE0": 3.2, "HISS": 1.6, "HSE06, relaxed": 3.3}, "range_in_decades": 1.9}, "250 °C": {"prefactor_THz": 30.0, "log10_of_the_rate_per_second": {"r²SCAN": 6.2, "HSE06": 6.1, "DD-PBE0": 6.0, "HISS": 4.9, "HSE06, relaxed": 6.1}, "range_in_decades": 1.3}, "400 °C": {"prefactor_THz": 28.0, "log10_of_the_rate_per_second": {"r²SCAN": 7.8, "HSE06": 7.7, "DD-PBE0": 7.6, "HISS": 6.7, "HSE06, relaxed": 7.7}, "range_in_decades": 1.0}}, "notes": ["Its rates count the other saddle given too, while the barrier and the prefactor beside them are those of r²SCAN's highest alone. A height over it is from single points at both saddles, as the search left them, with spin tested only at a narrow gap. Relaxed HSE06 takes HSE06's."]}, {"hop": "the spare oxide ion moves on", "the_spare's_place_moves,_whichever_O_takes_it,_by_Å": 4.69, "saddles_on_the_way": 2, "film's_change": {"furthest_move": "O by 2.05 Å", "move_over_0.5_Å": "10 O and 2 In", "bonds_broken": "6 In–O, 2 Ga–O and 3 Zn–O", "bonds_made": "6 In–O, 2 Ga–O and 3 Zn–O"}, "saddle": {"its_unstable_mode_moves_most": "O", "moving_O's_metals": "Ga at 1.82 Å (4 O), Ga at 1.84 Å (4 O)", "atoms_within_3.5_Å_of_the_moving_O_xyz": "O 0.00 0.00 0.00; Ga -0.61 -0.65 1.59; Ga -0.78 0.83 -1.45; In 1.26 -1.58 -1.84; O 0.40 0.16 -2.71; O 1.34 -2.49 -0.03; O 1.74 0.41 2.24; O -0.45 2.61 -1.14; In 1.40 2.23 1.26; O -2.35 -1.24 1.31; O -1.13 0.79 2.64; O -2.49 0.39 -1.97; O 0.28 -2.00 2.49; O 2.34 2.10 -0.64; In 2.40 -1.50 1.52", "imaginary_wavenumber_cm⁻¹": 92}, "end": {"it_is": "an oxide ion", "its_anions": [{"atom": "O", "its_metals_(and_how_many_O_each_has)": "In at 2.13 Å (6 O), In at 2.14 Å (7 O), In at 2.25 Å (5 O), Zn at 2.30 Å (6 O)", "Bader_charge_e": -1.26}]}, "end_over_the_start_eV": {"r²SCAN": 0.9, "HSE06": 0.81, "DD-PBE0": 0.79, "HISS": 0.67, "HSE06, relaxed": 0.8}, "barrier_eV": {"r²SCAN": 1.17, "HSE06": 1.08, "DD-PBE0": 1.07, "HISS": 1.0, "HSE06, relaxed": 1.07}, "barrier's_range_across_methods": {"eV": 0.17, "percent_of_their_mean": 16}, "zero-point_change_eV": 0.03, "rates": {"100 °C": {"prefactor_THz": 1.8, "log10_of_the_rate_per_second": {"r²SCAN": -3.5, "HSE06": -2.4, "DD-PBE0": -2.2, "HISS": -1.2, "HSE06, relaxed": -2.3}, "range_in_decades": 2.3}, "250 °C": {"prefactor_THz": 2.2, "log10_of_the_rate_per_second": {"r²SCAN": 1.1, "HSE06": 1.9, "DD-PBE0": 2.0, "HISS": 2.7, "HSE06, relaxed": 2.0}, "range_in_decades": 1.6}, "400 °C": {"prefactor_THz": 2.4, "log10_of_the_rate_per_second": {"r²SCAN": 3.6, "HSE06": 4.3, "DD-PBE0": 4.4, "HISS": 4.9, "HSE06, relaxed": 4.3}, "range_in_decades": 1.3}}}], "barriers_of_the_other_hops_that_were_found,_in_r²SCAN_at_the_lower_cutoff_eV": [1.33, 1.34, 1.45, 1.58, 1.91], "notes": ["While its hops were searched, it settled 0.10 eV under the first search's lowest form, in r²SCAN, and they start from there."]}, {"charge": "0", "start": {"it_is": "a peroxide ion", "bonds": ["O–O at 1.505 Å"], "its_anions": [{"atom": "O", "its_metals_(and_how_many_O_each_has)": "In at 2.13 Å (6 O), In at 2.27 Å (7 O)", "Bader_charge_e": -0.71}, {"atom": "O", "its_metals_(and_how_many_O_each_has)": "In at 2.23 Å (5 O), In at 2.25 Å (7 O), In at 2.34 Å (6 O)", "Bader_charge_e": -0.73}]}, "other_charges'_lowest_forms,_with_electrons_at_the_conduction_edge": {"−1": {"away_Å": 7.6, "over_this_start,_with_that_move_but_no_barrier_eV": {"r²SCAN": -0.79, "HSE06": -0.69, "DD-PBE0": -1.04, "HISS": -0.97, "HSE06, relaxed": -0.72}}, "−2": {"away_Å": 7.6, "over_this_start,_with_that_move_but_no_barrier_eV": {"r²SCAN": -1.78, "HSE06": -2.07, "DD-PBE0": -2.82, "HISS": -2.95, "HSE06, relaxed": -2.14}}}, "search": "36 relaxations at neighbouring places, 11 NEBs and 15 saddles, some of which may be the same", "hops": [{"hop": "the O–O bond passes to another pair of O", "saddles_on_the_way": 1, "film's_change": {"furthest_move": "O by 1.69 Å", "move_over_0.5_Å": "1 O", "bonds_broken": "2 In–O and 1 Zn–O", "bonds_made": "2 In–O"}, "saddle": {"its_unstable_mode_moves_most": "O", "bonds": ["O–O at 1.884 Å", "O–O at 1.951 Å"], "its_anions": [{"atom": "O", "its_metals_(and_how_many_O_each_has)": "Zn at 1.95 Å (5 O), In at 2.08 Å (6 O), In at 2.17 Å (6 O)", "Bader_charge_e": -1.02}, {"atom": "O", "its_metals_(and_how_many_O_each_has)": "In at 2.20 Å (6 O), In at 2.21 Å (6 O), In at 2.26 Å (6 O)", "Bader_charge_e": -1.04}, {"atom": "O", "its_metals_(and_how_many_O_each_has)": "In at 2.09 Å (6 O), In at 2.17 Å (6 O)", "Bader_charge_e": -0.67}], "moving_O's_metals": "In at 2.09 Å (6 O), In at 2.17 Å (6 O)", "atoms_within_3.5_Å_of_the_moving_O_xyz": "O 0.00 0.00 0.00; O 1.51 -0.46 1.04; O -1.07 0.17 -1.62; In 1.08 -0.32 -1.76; In -1.71 -0.10 1.34; O 0.37 -2.46 -0.96; O -0.45 1.30 2.39; O 2.27 1.32 -1.03; O -0.59 -1.70 2.37; In 1.38 -2.54 1.00; Zn 1.05 -0.04 2.88; In -1.75 -1.98 -1.62; Ga 0.18 2.85 1.40; O -3.04 -1.14 -0.08; O -2.86 1.49 0.49; In -1.62 2.31 -1.70; O -0.47 3.36 -0.30; In 3.15 0.95 0.89", "imaginary_wavenumber_cm⁻¹": 345}, "end": {"it_is": "a peroxide ion", "bonds": ["O–O at 1.478 Å"], "its_anions": [{"atom": "O", "its_metals_(and_how_many_O_each_has)": "Zn at 1.99 Å (5 O), In at 2.15 Å (6 O), In at 2.25 Å (6 O)", "Bader_charge_e": -0.76}, {"atom": "O", "its_metals_(and_how_many_O_each_has)": "In at 2.14 Å (6 O), In at 2.24 Å (6 O)", "Bader_charge_e": -0.66}]}, "end_over_the_start_eV": {"r²SCAN": 0.64, "HSE06": 0.66, "DD-PBE0": 0.66, "HISS": 0.67, "HSE06, relaxed": 0.67}, "barrier_eV": {"r²SCAN": 1.11, "HSE06": 1.5, "DD-PBE0": 1.54, "HISS": 1.8, "HSE06, relaxed": 1.51}, "barrier's_range_across_methods": {"eV": 0.69, "percent_of_their_mean": 46}, "zero-point_change_eV": -0.02, "rates": {"100 °C": {"prefactor_THz": 2.2, "log10_of_the_rate_per_second": {"r²SCAN": -2.7, "HSE06": -7.9, "DD-PBE0": -8.5, "HISS": -11.9, "HSE06, relaxed": -8.0}, "range_in_decades": 9.3}, "250 °C": {"prefactor_THz": 1.9, "log10_of_the_rate_per_second": {"r²SCAN": 1.6, "HSE06": -2.1, "DD-PBE0": -2.6, "HISS": -5.0, "HSE06, relaxed": -2.2}, "range_in_decades": 6.6}, "400 °C": {"prefactor_THz": 1.8, "log10_of_the_rate_per_second": {"r²SCAN": 3.9, "HSE06": 1.0, "DD-PBE0": 0.7, "HISS": -1.2, "HSE06, relaxed": 1.0}, "range_in_decades": 5.1}}}], "barriers_of_the_other_hops_that_were_found,_in_r²SCAN_at_the_lower_cutoff_eV": [1.16, 1.24, 1.29, 1.42, 1.48, 1.59, 1.69], "notes": ["In r²SCAN, HSE06, DD-PBE0, HISS and relaxed HSE06, another charge's lowest form lies under the top of every hop that was found, so it may sooner change its charge in a film that has free electrons. Doing so in place may take more."]}], "note_on_the_runs": "A run of rough relaxations has up to four, with the time of all and the steps of the longest.", "run_times": ["rough r²SCAN relaxations of a search, in our DFT code, 21 runs (175 atoms): 259 to 1,034 s each on 4 vCPUs (AMD EPYC, AMD EPYC 9755, Intel Xeon).", "rough r²SCAN bands, with their saddles and descents, in our DFT code, 45 runs (175 atoms): 247 to 3,393 s each on 4 vCPUs (AMD EPYC, AMD EPYC 9755, Intel Xeon).", "r²SCAN saddle search and single point, in our DFT code, 3 runs (175 atoms): 226 to 1,001 s each on 8 vCPUs (AMD EPYC, Intel Xeon).", "single points in HSE06, DD-PBE0, HISS, with the search for lower states, in our DFT code, 6 runs (175 atoms): 42 to 57 s each on one H100.", "HSE06 saddle search and single point, in our DFT code, 3 runs (175 atoms): 31 to 40 s each on one H100.", "r²SCAN relaxation and single point, in our DFT code, 3 runs (175 atoms): 201 to 645 s each on 8 vCPUs (AMD EPYC, Intel Xeon).", "HSE06 relaxation and single point, in our DFT code, 3 runs (175 atoms): 26 to 29 s each on one H100.", "the whole cell's rough r²SCAN force constants, by finite differences, in our DFT code, 7 runs (175 atoms): 192 to 250 s each on one H100.", "single points in r²SCAN, HSE06, DD-PBE0, HISS, with the search for lower states, in our DFT code, 4 runs (175 atoms): 41 to 51 s each on one H100."]}